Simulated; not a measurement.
{"formula": "FePd3Au2", "space_group": "Cmmm", "property": "plasma frequency and Fermi velocity", "method": {"name": "r²SCAN", "program": "The DFT code and BoltzTraP2 26.3.1", "known_error": "In our tests on 28 metals, its plasma frequencies missed the measured ones by 13% in the median and were mostly too high, most of all in the magnets Fe and FeSn, at 1.7 and 2.6 times the measured."}, "notes": ["BoltzTraP2 interpolated the bands from 3474 irreducible k-points. The sums over the Fermi surface are at 300 K, without spin–orbit coupling. The plasma frequency is Drude's, unscreened. All electrons are taken to have one mean free path λ, which isn't calculated. Correlations that make electrons heavier are left out.", "These are the figures of the magnetic order that is given, and can change much with that order.", "The remaining notes are on the crystal's structure and ground state.", "r²SCAN can give a metal moments that are too large, or that the real one lacks, and can choose the wrong order."], "values": {"plasma_frequency_eV": 5.13, "rms_fermi_velocity_1e5_m_per_s": 6.2, "resistivity_times_mean_free_path_1e-16_ohm_m2": 14.4, "lowest_plasma_frequency_eV": 5.06, "highest_plasma_frequency_eV": 5.19, "resistivity_times_mean_free_path_along_best_axis_1e-16_ohm_m2": 13.3, "resistivity_times_mean_free_path_along_worst_axis_1e-16_ohm_m2": 15.0, "spin_polarisation_of_current_percent": 59}, "structure": {"cell": {"a": 4.104, "b": 12.333, "c": 7.342}, "sites": [["Fe", "4i", 0, 0.16, 0], ["Pd", "4k", 0, 0, 0.2423], ["Pd", "8n", 0, 0.3272, 0.2245], ["Au", "2b", 0.5, 0, 0], ["Au", "2c", 0.5, 0, 0.5], ["Au", "4j", 0, 0.1682, 0.5]], "relaxed_in": "r²SCAN", "starting_structure": "a guess, made by putting other elements into another crystal's structure, and relaxing or resizing it with learned potentials"}, "ground_state": {"method": "r²SCAN", "program": "dft", "energy_above_hull_meV_per_atom": 0, "magnetic_order": "ferromagnetic"}, "notes_on_the_results": {"notes": ["The plasma frequency is 5.19 eV along b, 5.16 along c and 5.06 along a, with a root mean square of 5.13.", "The resistivity times λ is 13.3 × 10⁻¹⁶ Ω m² along c, 14.9 along a and 15.0 along b, with a harmonic mean of 14.4.", "The mean plasma frequency is 4.58 eV for the majority spin and 2.31 eV for the minority spin, which add in squares. In these sums the two spins have 0.12 and 0.28 states per eV and atom, with root-mean-square velocities of 10.1 and 3.34 × 10⁵ m/s. With one relaxation time, the current's spin polarisation is 59%, in favour of the majority spin."]}, "run_times": {"this_property": ["r²SCAN single point with band energies, 23 runs (12 atoms, 576 k-points, spin-polarised): from 35 s (bands at 83 k-points) to 62 s (bands at 320 k-points) on 16 vCPUs (AMD EPYC), summing to 17 min.", "BoltzTraP2, band interpolation and Boltzmann transport, 4 runs (12 atoms, 15 bands): from 29 s (509 irreducible k-points) to 50 s (1,326 irreducible k-points) on 4 vCPUs (AMD EPYC), summing to 2.6 min.", "BoltzTraP2, band interpolation and Boltzmann transport (12 atoms, 15 bands, 3,474 irreducible k-points): 68 s on 32 vCPUs (Intel Xeon).", "Together these used 5.4 vCPU-hours."]}}